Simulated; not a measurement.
{"material": "amorphous Si₅₁Mg₄₀Ta₉ oxide", "family": "silicate, aluminate and oxynitride glasses", "design": {"Al": 0, "Mg": 40, "Sr": 0, "La": 0, "Y": 0, "Sc": 0, "Ta": 9, "Ti": 0, "nitrogen": 0}, "nominal_atomic_percent": {"Si": 19.28, "Mg": 15.12, "Ta": 3.4, "O": 62.19}, "method": "One small cell of this glass, which a learned potential quenched from the melt. r²SCAN in the DFT code relaxed the atoms without spin, in a cell whose volume the potential had set, and HSE06 was run on the result. A gap lies between a cell's highest filled and lowest empty levels at Γ, so tail and defect states count. The formation energy is from the elements' crystals and O₂ and N₂ molecules, with no correction. The quench is many orders of magnitude faster than any real melt's, and the glass has no hydrogen or pores, so a deposited film may be denser or lighter. This composition may crystallise or unmix when it is really melted.", "check_against_measurements": "None of these values has been checked against measurements.", "atoms_in_the_cell": {"Mg": 12, "O": 49, "Si": 16, "Ta": 2}, "shows_crystalline_order": false, "formation_energy_ev_per_atom": -2.909, "r2scan_gap_ev": 4.472, "hse06_gap_ev": 5.554, "relaxation": {"converged": true, "steps": 7, "energy_change_ev": -0.128, "largest_force_left_ev_per_angstrom": 0.035}, "structure_from_the_learned_potential": {"cubic_cell_side_angstrom": 10.155, "positions_angstrom": {"Mg": [[1.926, 6.637, 3.019], [7.336, 7.402, 10.136], [9.188, 9.688, 9.198], [5.359, 5.324, 2.053], [4.977, 9.978, 0.147], [10.0, 9.863, 3.074], [2.87, 6.169, 9.679], [9.198, 2.675, 1.993], [5.029, 1.498, 3.163], [9.445, 5.959, 8.727], [9.621, 5.722, 5.394], [2.849, 9.908, 4.795]], "O": [[5.258, 9.282, 7.182], [0.269, 8.14, 2.466], [7.491, 5.604, 9.287], [0.754, 2.598, 3.316], [3.635, 7.329, 8.281], [8.719, 2.009, 8.181], [5.945, 4.068, 7.662], [3.12, 0.073, 10.118], [0.175, 5.628, 3.391], [8.558, 0.921, 2.409], [4.111, 5.013, 0.46], [1.137, 0.733, 1.611], [5.074, 3.228, 2.068], [0.742, 3.528, 8.081], [3.286, 3.918, 7.583], [8.055, 6.507, 4.193], [7.971, 9.313, 0.549], [8.112, 4.121, 2.524], [4.865, 0.491, 4.928], [1.752, 2.612, 5.82], [0.875, 0.364, 4.578], [0.691, 8.927, 10.106], [5.666, 8.312, 9.539], [2.553, 2.931, 1.227], [7.046, 1.004, 6.362], [6.041, 6.7, 7.389], [3.943, 5.889, 3.273], [3.024, 8.184, 3.836], [8.349, 5.303, 6.926], [9.319, 10.003, 7.074], [3.577, 6.585, 5.805], [7.734, 8.451, 5.796], [5.927, 0.319, 1.806], [1.955, 6.837, 1.06], [2.255, 8.96, 6.532], [1.261, 6.445, 8.476], [5.634, 7.637, 4.42], [8.714, 7.946, 8.338], [6.948, 6.512, 1.766], [0.039, 7.511, 6.167], [7.644, 8.933, 3.234], [9.472, 6.612, 0.626], [9.325, 2.11, 5.548], [0.659, 1.053, 9.216], [1.341, 5.212, 6.139], [4.576, 2.664, 9.588], [4.755, 1.717, 7.27], [3.111, 1.288, 3.277], [9.713, 3.18, 0.247]], "Si": [[7.206, 7.879, 4.391], [0.573, 7.629, 0.982], [1.805, 3.855, 6.882], [4.671, 3.136, 8.013], [7.464, 9.968, 1.949], [1.582, 0.176, 0.109], [10.047, 2.53, 9.024], [1.994, 1.937, 2.377], [5.473, 0.545, 6.4], [8.99, 8.389, 6.8], [4.08, 3.43, 0.802], [4.112, 7.084, 4.351], [6.953, 5.377, 7.783], [8.567, 1.28, 6.732], [0.649, 1.917, 4.863], [5.154, 7.897, 8.051]], "Ta": [[2.077, 7.191, 6.884], [8.658, 5.828, 2.42]]}}, "structure_relaxed_by_dft": {"cubic_cell_side_angstrom": 10.155, "positions_angstrom": {"Mg": [[1.945, 6.584, 3.035], [7.333, 7.374, 0.021], [9.169, 9.668, 9.207], [5.38, 5.329, 2.055], [4.904, 9.799, 0.28], [10.02, 9.883, 3.063], [2.865, 6.227, 9.696], [9.18, 2.675, 2.0], [5.012, 1.509, 3.163], [9.455, 6.001, 8.692], [9.629, 5.725, 5.394], [2.861, 9.908, 4.766]], "O": [[5.286, 9.291, 7.187], [0.208, 8.135, 2.488], [7.511, 5.618, 9.275], [0.743, 2.597, 3.302], [3.636, 7.351, 8.251], [8.729, 2.037, 8.154], [5.96, 4.078, 7.671], [3.095, 0.019, 10.131], [0.191, 5.628, 3.403], [8.536, 0.921, 2.421], [4.113, 5.043, 0.461], [1.113, 0.758, 1.6], [5.063, 3.224, 2.044], [0.788, 3.488, 8.098], [3.302, 3.931, 7.526], [8.065, 6.494, 4.211], [7.954, 9.3, 0.566], [8.118, 4.155, 2.514], [4.871, 0.486, 4.924], [1.763, 2.601, 5.803], [0.892, 0.357, 4.579], [0.657, 8.923, 10.139], [5.66, 8.256, 9.543], [2.549, 2.953, 1.216], [7.051, 1.026, 6.342], [6.057, 6.71, 7.376], [3.964, 5.888, 3.278], [3.02, 8.177, 3.839], [8.357, 5.312, 6.917], [9.321, 10.017, 7.058], [3.546, 6.562, 5.784], [7.753, 8.458, 5.789], [5.91, 0.295, 1.832], [1.97, 6.881, 1.101], [2.291, 8.968, 6.53], [1.261, 6.502, 8.508], [5.628, 7.634, 4.45], [8.729, 7.951, 8.317], [6.954, 6.533, 1.803], [0.072, 7.524, 6.159], [7.623, 8.92, 3.236], [9.486, 6.595, 0.637], [9.33, 2.112, 5.518], [0.647, 1.021, 9.206], [1.302, 5.194, 6.16], [4.535, 2.702, 9.565], [4.749, 1.731, 7.238], [3.097, 1.286, 3.252], [9.697, 3.138, 0.247]], "Si": [[7.201, 7.861, 4.392], [0.565, 7.625, 1.015], [1.812, 3.847, 6.872], [4.673, 3.151, 7.993], [7.451, 9.959, 1.964], [1.557, 0.157, 0.116], [10.058, 2.507, 9.021], [1.99, 1.954, 2.355], [5.478, 0.55, 6.397], [9.016, 8.396, 6.785], [4.076, 3.464, 0.784], [4.107, 7.082, 4.348], [6.968, 5.388, 7.779], [8.573, 1.293, 6.713], [0.659, 1.911, 4.852], [5.167, 7.893, 8.036]], "Ta": [[2.098, 7.214, 6.883], [8.676, 5.856, 2.435]]}}, "run_times": ["a learned potential's quench at 7 K/ps in LAMMPS, 4 melts to a run, 4 runs (400 to 402 atoms): 4,869 to 4,995 s each on 4 vCPUs (AMD EPYC).", "a learned potential's quench of 6 small cells in LAMMPS (79 atoms): 260 s on 4 vCPUs (Intel Xeon).", "r²SCAN relaxation, 6 runs (79 to 83 atoms): 21 to 99 s each on 16 vCPUs (AMD EPYC, Intel Xeon).", "r²SCAN single point, 6 runs (79 to 83 atoms): 5 to 10 s each on 16 vCPUs (AMD EPYC, Intel Xeon).", "HSE06 single point, 6 runs (79 to 83 atoms): 15 to 30 s each on 16 vCPUs (AMD EPYC)."]}